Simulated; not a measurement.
{"formula": "La3Ga4Si6", "space_group": "P-3m1", "property": "orbital make-up of the electronic states", "method": {"name": "r²SCAN, with Löwdin's projections of the states", "program": "our DFT code", "known_error": "In our tests on 61 crystals, our DFT code and VASP agreed within 0.05 eV on a centre and 1 point on a share nine times in ten, but another choice of orbitals often changes a share by 10 to 60% of itself, and typically moves a centre by 0.1 eV, or by 0.3 for an early metal's d and 0.7 for a metal's p."}, "notes": ["Our DFT code projects the states on free atoms' orbitals, made orthogonal by Löwdin's method, and our own script averages over energy, so counts and shares are approximate.", "A shell's centre is the mean energy of the middle 80% of its filled states, over all its element's atoms, and its marks are the means around their 10% and 90% points. Its count includes its share of the bonds, so a formally empty shell has one too.", "Energies are from the Fermi level, and states are counted down to −12 eV, or −17 for La 5d, Ga 4s, Ga 4p and Si 3p. A shell may have gaps between its marks, so its centre is a mean and needn't be a level. Weight in a distant band can pull a mark far out, and the centre too.", "Densities of states are of both spins, and are converged to about 5%, except beside narrow peaks and in dips. Those at the Fermi level are averaged over about 0.1 eV, so beside a steep edge they take in its tail.", "The rest of the states lies in shells that aren't named, such as most elements' outer s, or in no orbital, as between the atoms. Most metals' empty p shells aren't projected on, so their neighbours' counts and shares take in part of that weight.", "The d shell of La is wide enough to take in part of the neighbours' states, so its weight in the filled states and at the Fermi level can be too high.", "The f shell of La is empty in the free atom, so its count is mixed in from other states, and its weight in the filled states and at the Fermi level depends much on the projection."], "values": {"filled_shells": {"La 5d": {"electrons_per_atom": 2.2, "centre_eV": -2.61, "lower_mark_eV": -7.8, "upper_mark_eV": -0.5}, "La 4f": {"electrons_per_atom": 0.2, "centre_eV": -1.69, "lower_mark_eV": -5.4, "upper_mark_eV": -0.2}, "Ga 4s": {"electrons_per_atom": 1.0, "centre_eV": -7.14, "lower_mark_eV": -10.7, "upper_mark_eV": -2.5}, "Ga 4p": {"electrons_per_atom": 1.9, "centre_eV": -4.33, "lower_mark_eV": -9.3, "upper_mark_eV": -1.4}, "Si 3p": {"electrons_per_atom": 2.8, "centre_eV": -3.29, "lower_mark_eV": -7.3, "upper_mark_eV": -1.0}}, "states_at_the_fermi_level_per_eV_per_atom": 0.44, "mean_states_per_eV_per_atom_in_ranges_from_the_fermi_level": {"−1.5 to 0 eV": 0.37, "−0.3 to 0 eV": 0.35, "0 to 0.3 eV": 0.4, "0 to 1.5 eV": 0.52}, "shares_at_the_fermi_level_percent": {"La 5d": 25, "Si 3p": 23, "Ga 4p": 17, "Ga 4s": 16, "La 4f": 6, "the rest": 13}, "states_at_the_fermi_level_per_eV_per_atom_of_its_element": {"La 5d": 0.49, "La 4f": 0.12, "Ga 4s": 0.23, "Ga 4p": 0.24, "Si 3p": 0.22}}, "structure": {"cell": {"a": 4.235, "c": 18.189}, "sites": [["La", "1a", 0, 0, 0], ["La", "2c", 0, 0, 0.3839], ["Ga", "2d", "1/3", "2/3", 0.1347], ["Ga", "2d", "1/3", "2/3", 0.7537], ["Si", "2d", "1/3", "2/3", 0.2733], ["Si", "2d", "1/3", "2/3", 0.5041], ["Si", "2d", "1/3", "2/3", 0.8934]], "relaxed_in": "r²SCAN", "starting_structure": "a guess, made by putting other elements into another crystal's structure, and relaxing or resizing it with learned potentials"}, "ground_state": {"method": "r²SCAN", "program": "our DFT code", "energy_above_hull_meV_per_atom": 103, "magnetic_order": "none"}, "notes_on_the_results": {"notes": ["Within 1.5 eV of the Fermi level the density of states, per eV and atom and averaged over about 0.1 eV, is highest (0.85) at +1.30 eV. Within 1.5 eV of the Fermi level it is lowest (0.30) at −0.40 eV."]}, "run_times": {"this_property": ["Our DFT code, r²SCAN single point with density of states (13 atoms, 300 k-points, 1,296-point k-mesh for the density of states): 21 s on 16 vCPUs (AMD EPYC)."]}}